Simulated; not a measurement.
{"series": "Adsorption of C2H4 on monoclinic HfO₂(-111)", "what_changes": "how the surface is ended", "about": "These values are gathered from the members' own records, and the series may have further members that aren't given here. A pair of members is compared in the methods that have both. The methods disagree on it if two put it in opposite orders, each by more than any stated margin, and it's otherwise too close to tell if one is within that margin. Signs are counted likewise. A percentage is null where the mean size is within the margin. Agreement between methods doesn't show that they're right.", "quantities": [{"quantity": "adsorption energy, in eV", "methods_and_checks": ["Plane-wave PAW DFT, with one adsorbate in a periodic slab's cell. A learned potential proposed the poses, r²SCAN+rVV10 relaxed the best, and the other functionals took its lowest structure, which they relaxed again on metals and left as it was elsewhere, so another form may be lower in them. Each value is for the lowest structure found in which the adsorbate stays whole, counted from the clean slab and the free adsorbate, and is negative for binding. A member that reacted in every start, or in effect in its lowest structure, is missing. Reactions weren't searched for and no barrier was calculated, so a member with no remark on a lower product may be only metastable too. Members can also differ in their cell, as each one's coverage shows, and unlike surfaces in their slab's thickness and in how fully they're ended."], "members": [{"member": "bare monoclinic HfO₂(-111)", "note": "0.8 per nm²; C bonded to the surface's Hf at 2.90 Å", "r²SCAN+rVV10": -0.66, "rev-vdW-DF2": -0.53, "RPBE-D3": -0.53, "HSE06-D3": -0.68, "ωB97M-V": -0.69}, {"member": "chlorinated monoclinic HfO₂(-111), with 2.3 terminal Cl and 6.9 bridging Cl per nm²", "note": "0.8 per nm²; no bond to the surface; its class is unchecked against measurements", "r²SCAN+rVV10": -0.26, "rev-vdW-DF2": -0.23, "RPBE-D3": -0.26, "HSE06-D3": -0.31, "ωB97M-V": -0.29}, {"member": "fluorinated monoclinic HfO₂(-111), with 18.3 F per nm²", "note": "0.8 per nm²; no bond to the surface; counted from a metastable form of the clean slab; its class is unchecked against measurements", "r²SCAN+rVV10": -0.48, "rev-vdW-DF2": -0.32, "RPBE-D3": -0.29, "HSE06-D3": -0.48, "ωB97M-V": -0.5}, {"member": "hydroxylated monoclinic HfO₂(-111), with 2.3 terminal OH and 2.3 bridging OH per nm²", "note": "0.8 per nm²; C partly bonded to the surface's Hf at 3.04 Å; its class is unchecked against measurements", "r²SCAN+rVV10": -0.57, "rev-vdW-DF2": -0.44, "RPBE-D3": -0.48, "HSE06-D3": -0.6, "ωB97M-V": -0.61}, {"member": "hydroxylated monoclinic HfO₂(-111), with 2.3 terminal OH, 2.3 bridging OH and 2.3 H₂O per nm²", "note": "0.8 per nm²; no bond to the surface; its class is unchecked against measurements", "r²SCAN+rVV10": -0.46, "rev-vdW-DF2": -0.34, "RPBE-D3": -0.4, "HSE06-D3": -0.48, "ωB97M-V": -0.47}], "agreement": {"margin": 0.05, "all methods": {"on_each_member's_sign": {"agree": 5, "disagree": 0}, "on_each_pair's_order": {"agree": 7, "disagree": 0, "too_close_to_tell": 3}}, "rev-vdW-DF2 against r²SCAN+rVV10": {"on_each_member's_sign": {"agree": 5, "disagree": 0}, "on_each_pair's_order": {"agree": 9, "disagree": 0, "too_close_to_tell": 1}, "mean_difference": 0.114, "mean_absolute_difference_as_percent_of_the_mean_size": 23.5, "mean_absolute_difference_in_changes_between_members_as_percent_of_their_mean_size": 29.7}, "RPBE-D3 against r²SCAN+rVV10": {"on_each_member's_sign": {"agree": 5, "disagree": 0}, "on_each_pair's_order": {"agree": 7, "disagree": 0, "too_close_to_tell": 3}, "mean_difference": 0.094, "mean_absolute_difference_as_percent_of_the_mean_size": 19.3, "mean_absolute_difference_in_changes_between_members_as_percent_of_their_mean_size": 49.5}, "HSE06-D3 against r²SCAN+rVV10": {"on_each_member's_sign": {"agree": 5, "disagree": 0}, "on_each_pair's_order": {"agree": 9, "disagree": 0, "too_close_to_tell": 1}, "mean_difference": -0.024, "mean_absolute_difference_as_percent_of_the_mean_size": 4.9, "mean_absolute_difference_in_changes_between_members_as_percent_of_their_mean_size": 12.1}, "ωB97M-V against r²SCAN+rVV10": {"on_each_member's_sign": {"agree": 5, "disagree": 0}, "on_each_pair's_order": {"agree": 9, "disagree": 0, "too_close_to_tell": 1}, "mean_difference": -0.026, "mean_absolute_difference_as_percent_of_the_mean_size": 5.3, "mean_absolute_difference_in_changes_between_members_as_percent_of_their_mean_size": 7.7}}}]}